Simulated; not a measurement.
{"series": "added HCl, on α-quartz SiO₂(0001) with 9.7 geminal silanols per nm²", "what_changes": "the coverage", "about": "These values are gathered from the members' own records, and the series may have further members that aren't given here. A pair of members is compared in the methods that have both. The methods disagree on it if two put it in opposite orders, each by more than any stated margin, and it's otherwise too close to tell if one is within that margin. Signs are counted likewise. A percentage is null where the mean size is within the margin. Agreement between methods doesn't show that they're right.", "quantities": [{"quantity": "the mean energy of HCl(g) → HCl(surface, split or whole), in eV", "methods_and_checks": ["r²SCAN+rVV10, on the lowest structures that a search on learned potentials and DFT's relaxations found. A mean or a change counts from the starting surface. RPBE, rev-vdW-DF2 and HSE06 are single points on the r²SCAN+rVV10 structures and lattice, and of those only rev-vdW-DF2 has dispersion. The cell keeps the untreated lattice, so a modified layer can be strained. Energies have no zero-point, thermal or spin–orbit terms, and none is a barrier. These values haven't been checked against measurements."], "members": [{"member": "0.7 per nm², or 1/7 for each (1×1) cell of the unreconstructed face", "note": "The added atoms lie on the surface, and break none of its back bonds. Still whole: 1 of the 1 HCl.", "r²SCAN+rVV10": -0.31, "RPBE": -0.01, "rev-vdW-DF2": -0.29, "HSE06": -0.17}, {"member": "1.4 per nm², or 2/7 for each (1×1) cell of the unreconstructed face", "note": "The added atoms lie on the surface, and break none of its back bonds. Still whole: 2 of the 2 HCl.", "r²SCAN+rVV10": -0.32, "RPBE": -0.01, "rev-vdW-DF2": -0.29, "HSE06": -0.17}, {"member": "2.8 per nm², or 4/7 for each (1×1) cell of the unreconstructed face", "note": "The added atoms lie on the surface, and break none of its back bonds. Still whole: 4 of the 4 HCl.", "r²SCAN+rVV10": -0.31, "RPBE": -0.01, "rev-vdW-DF2": -0.3, "HSE06": -0.16}, {"member": "4.2 per nm², or 6/7 for each (1×1) cell of the unreconstructed face", "note": "The added atoms lie on the surface, and break none of its back bonds. Still whole: 2 of the 6 HCl. Formed, and still on the surface: 2 H₂O (2 bonded to an atom of the surface) and 1 H₃O⁺.", "r²SCAN+rVV10": -0.37, "RPBE": -0.01, "rev-vdW-DF2": -0.33, "HSE06": -0.19}, {"member": "5.6 per nm², or 8/7 for each (1×1) cell of the unreconstructed face", "note": "The added atoms lie on the surface, and break none of its back bonds. Still whole: 3 of the 8 HCl. Formed, and still on the surface: 1 H₂O (1 bonded to an atom of the surface) and 2 H₃O⁺.", "r²SCAN+rVV10": -0.34, "RPBE": 0.01, "rev-vdW-DF2": -0.3, "HSE06": -0.15}], "agreement": {"margin": 0.03, "all methods": {"on_each_member's_sign": {"agree": 0, "disagree": 0, "too_close_to_tell": 5}, "on_each_pair's_order": {"agree": 0, "disagree": 0, "too_close_to_tell": 10}}, "RPBE against r²SCAN+rVV10": {"on_each_member's_sign": {"agree": 0, "disagree": 0, "too_close_to_tell": 5}, "on_each_pair's_order": {"agree": 0, "disagree": 0, "too_close_to_tell": 10}, "mean_difference": 0.324, "mean_absolute_difference_as_percent_of_the_mean_size": 98.2, "mean_absolute_difference_in_changes_between_members_as_percent_of_their_mean_size": 113.3}, "rev-vdW-DF2 against r²SCAN+rVV10": {"on_each_member's_sign": {"agree": 5, "disagree": 0}, "on_each_pair's_order": {"agree": 2, "disagree": 0, "too_close_to_tell": 8}, "mean_difference": 0.028, "mean_absolute_difference_as_percent_of_the_mean_size": 8.5, "mean_absolute_difference_in_changes_between_members_as_percent_of_their_mean_size": 53.3}, "HSE06 against r²SCAN+rVV10": {"on_each_member's_sign": {"agree": 5, "disagree": 0}, "on_each_pair's_order": {"agree": 0, "disagree": 0, "too_close_to_tell": 10}, "mean_difference": 0.162, "mean_absolute_difference_as_percent_of_the_mean_size": 49.1, "mean_absolute_difference_in_changes_between_members_as_percent_of_their_mean_size": 86.7}}}, {"quantity": "the rise of the vacuum level over the slab's inside, in eV", "methods_and_checks": ["r²SCAN+rVV10, on the lowest structures that a search on learned potentials and DFT's relaxations found. A mean or a change counts from the starting surface. RPBE, rev-vdW-DF2 and HSE06 are single points on the r²SCAN+rVV10 structures and lattice, and of those only rev-vdW-DF2 has dispersion. The cell keeps the untreated lattice, so a modified layer can be strained. Energies have no zero-point, thermal or spin–orbit terms, and none is a barrier. These values haven't been checked against measurements."], "members": [{"member": "0.7 per nm², or 1/7 for each (1×1) cell of the unreconstructed face", "r²SCAN+rVV10": 0.14, "RPBE": 0.14, "rev-vdW-DF2": 0.13, "HSE06": 0.14}, {"member": "1.4 per nm², or 2/7 for each (1×1) cell of the unreconstructed face", "r²SCAN+rVV10": 0.26, "RPBE": 0.26, "rev-vdW-DF2": 0.24, "HSE06": 0.25}, {"member": "2.8 per nm², or 4/7 for each (1×1) cell of the unreconstructed face", "r²SCAN+rVV10": 0.49, "RPBE": 0.49, "rev-vdW-DF2": 0.46, "HSE06": 0.48}, {"member": "4.2 per nm², or 6/7 for each (1×1) cell of the unreconstructed face", "r²SCAN+rVV10": 0.78, "RPBE": 0.81, "rev-vdW-DF2": 0.75, "HSE06": 0.8}, {"member": "5.6 per nm², or 8/7 for each (1×1) cell of the unreconstructed face", "r²SCAN+rVV10": 0.47, "RPBE": 0.5, "rev-vdW-DF2": 0.44, "HSE06": 0.48}], "agreement": {"margin": 0.03, "all methods": {"on_each_member's_sign": {"agree": 5, "disagree": 0}, "on_each_pair's_order": {"agree": 9, "disagree": 0, "too_close_to_tell": 1}}, "RPBE against r²SCAN+rVV10": {"on_each_member's_sign": {"agree": 5, "disagree": 0}, "on_each_pair's_order": {"agree": 9, "disagree": 0, "too_close_to_tell": 1}, "mean_difference": 0.012, "mean_absolute_difference_as_percent_of_the_mean_size": 2.8, "mean_absolute_difference_in_changes_between_members_as_percent_of_their_mean_size": 6.0}, "rev-vdW-DF2 against r²SCAN+rVV10": {"on_each_member's_sign": {"agree": 5, "disagree": 0}, "on_each_pair's_order": {"agree": 9, "disagree": 0, "too_close_to_tell": 1}, "mean_difference": -0.024, "mean_absolute_difference_as_percent_of_the_mean_size": 5.6, "mean_absolute_difference_in_changes_between_members_as_percent_of_their_mean_size": 3.3}, "HSE06 against r²SCAN+rVV10": {"on_each_member's_sign": {"agree": 5, "disagree": 0}, "on_each_pair's_order": {"agree": 9, "disagree": 0, "too_close_to_tell": 1}, "mean_difference": 0.002, "mean_absolute_difference_as_percent_of_the_mean_size": 2.3, "mean_absolute_difference_in_changes_between_members_as_percent_of_their_mean_size": 5.3}}}, {"quantity": "the energy to take off H₂O(g), in eV", "methods_and_checks": ["r²SCAN+rVV10. Each value is one local removal from the lowest structure that a search found, with ligands from within 5 Å. What stays behind was only relaxed, so a value is an upper bound, and can jump by several eV between members with the atom that was within reach and how well its hole heals. All the methods share those structures, so their agreement doesn't make such a jump a trend in etching. None has been checked against a measurement. RPBE, rev-vdW-DF2 and HSE06 are single points on the r²SCAN+rVV10 structures and lattice, and of those only rev-vdW-DF2 has dispersion. The cell keeps the untreated lattice, so a modified layer can be strained. Energies have no zero-point, thermal or spin–orbit terms, and none is a barrier."], "members": [{"member": "0.7 per nm², or 1/7 for each (1×1) cell of the unreconstructed face", "note": "Bonds cut: 1 Si–O and 1 Cl–H. It had 1 of its 2 ligands, and took 1 from other atoms.", "r²SCAN+rVV10": 0.86, "RPBE": 0.61, "rev-vdW-DF2": 0.84, "HSE06": 0.74}, {"member": "1.4 per nm², or 2/7 for each (1×1) cell of the unreconstructed face", "note": "Bonds cut: 1 Si–O and 1 Cl–H. It had 1 of its 2 ligands, and took 1 from other atoms.", "r²SCAN+rVV10": 0.85, "RPBE": 0.53, "rev-vdW-DF2": 0.83, "HSE06": 0.72}, {"member": "2.8 per nm², or 4/7 for each (1×1) cell of the unreconstructed face", "note": "Bonds cut: 1 Si–O and 1 Cl–H. It had 1 of its 2 ligands, and took 1 from other atoms.", "r²SCAN+rVV10": 0.88, "RPBE": 0.63, "rev-vdW-DF2": 0.87, "HSE06": 0.75}, {"member": "4.2 per nm², or 6/7 for each (1×1) cell of the unreconstructed face", "note": "Bonds cut: 1 Si–O and 1 Cl–H. It had 1 of its 2 ligands, and took 1 from other atoms.", "r²SCAN+rVV10": 0.97, "RPBE": 0.68, "rev-vdW-DF2": 0.95, "HSE06": 0.86}, {"member": "5.6 per nm², or 8/7 for each (1×1) cell of the unreconstructed face", "note": "Bonds cut: 1 Si–O and 1 Cl–H. It had 1 of its 2 ligands, and took 1 from other atoms.", "r²SCAN+rVV10": 0.86, "RPBE": 0.58, "rev-vdW-DF2": 0.83, "HSE06": 0.76}], "agreement": {"margin": 0.03, "all methods": {"on_each_member's_sign": {"agree": 5, "disagree": 0}, "on_each_pair's_order": {"agree": 4, "disagree": 0, "too_close_to_tell": 6}}, "RPBE against r²SCAN+rVV10": {"on_each_member's_sign": {"agree": 5, "disagree": 0}, "on_each_pair's_order": {"agree": 4, "disagree": 0, "too_close_to_tell": 6}, "mean_difference": -0.278, "mean_absolute_difference_as_percent_of_the_mean_size": 31.4, "mean_absolute_difference_in_changes_between_members_as_percent_of_their_mean_size": 69.2}, "rev-vdW-DF2 against r²SCAN+rVV10": {"on_each_member's_sign": {"agree": 5, "disagree": 0}, "on_each_pair's_order": {"agree": 4, "disagree": 0, "too_close_to_tell": 6}, "mean_difference": -0.02, "mean_absolute_difference_as_percent_of_the_mean_size": 2.3, "mean_absolute_difference_in_changes_between_members_as_percent_of_their_mean_size": 15.4}, "HSE06 against r²SCAN+rVV10": {"on_each_member's_sign": {"agree": 5, "disagree": 0}, "on_each_pair's_order": {"agree": 4, "disagree": 0, "too_close_to_tell": 6}, "mean_difference": -0.118, "mean_absolute_difference_as_percent_of_the_mean_size": 13.3, "mean_absolute_difference_in_changes_between_members_as_percent_of_their_mean_size": 30.8}}}, {"quantity": "the mean energy of HCl(g) → HCl(surface, split or whole), with the RPA, in eV", "methods_and_checks": ["r²SCAN+rVV10, as for the other mean energy. The RPA is exact exchange and the random-phase approximation's correlation on PBEsol's orbitals, in the DFT code, as single points without spin on the r²SCAN+rVV10 structures, and rSE adds renormalised single excitations. The slabs have one shifted k-point, or 2×2 where that needed a large correction, and 10 Å or more of vacuum, and the response a cutoff of 200 eV, with the DFT code's own corrections for the mesh and that cutoff. A 2×2 mesh moved three such energies by at most 2%, and six with large corrections by 1 to 22% (about 0.02 eV at most). 400 eV moved three on Si(100) by about 1%. These values haven't been checked against measurements."], "members": [{"member": "0.7 per nm², or 1/7 for each (1×1) cell of the unreconstructed face", "r²SCAN+rVV10": -0.31, "RPA": -0.12, "RPA+rSE": -0.2}, {"member": "1.4 per nm², or 2/7 for each (1×1) cell of the unreconstructed face", "r²SCAN+rVV10": -0.32, "RPA": -0.12, "RPA+rSE": -0.21}, {"member": "2.8 per nm², or 4/7 for each (1×1) cell of the unreconstructed face", "r²SCAN+rVV10": -0.31, "RPA": -0.12, "RPA+rSE": -0.21}, {"member": "4.2 per nm², or 6/7 for each (1×1) cell of the unreconstructed face", "r²SCAN+rVV10": -0.37, "RPA": -0.13, "RPA+rSE": -0.22}, {"member": "5.6 per nm², or 8/7 for each (1×1) cell of the unreconstructed face", "r²SCAN+rVV10": -0.34, "RPA": -0.13, "RPA+rSE": -0.22}], "agreement": {"margin": 0.03, "all methods": {"on_each_member's_sign": {"agree": 5, "disagree": 0}, "on_each_pair's_order": {"agree": 0, "disagree": 0, "too_close_to_tell": 10}}, "RPA against r²SCAN+rVV10": {"on_each_member's_sign": {"agree": 5, "disagree": 0}, "on_each_pair's_order": {"agree": 0, "disagree": 0, "too_close_to_tell": 10}, "mean_difference": 0.206, "mean_absolute_difference_as_percent_of_the_mean_size": 62.4, "mean_absolute_difference_in_changes_between_members_as_percent_of_their_mean_size": 80.0}, "RPA+rSE against r²SCAN+rVV10": {"on_each_member's_sign": {"agree": 5, "disagree": 0}, "on_each_pair's_order": {"agree": 0, "disagree": 0, "too_close_to_tell": 10}, "mean_difference": 0.118, "mean_absolute_difference_as_percent_of_the_mean_size": 35.8, "mean_absolute_difference_in_changes_between_members_as_percent_of_their_mean_size": 73.3}}}]}